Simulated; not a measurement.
{"formula": "Rb4As2O7", "space_group": "C2", "property": "band gap", "method": {"name": "HSE06, without phonons or spin–orbit coupling, but for the values that name the coupling", "program": "dft", "known_error": "In our tests on crystals other than halides to which it gave 4 to 6 eV, HSE06 missed 14 measured band gaps by 0.4 eV on average, nearly always too narrow, and 28 edges of absorption by as much, either way."}, "notes": ["Coordinates of k are in the reciprocal axes of the conventional cell."], "values": {"band_gap_eV": 5.45, "gap_type": "indirect, but nearly direct", "valence_top_at": "zone-boundary point k = (0, 0, 0.5)", "conduction_bottom_at": "Γ", "least_direct_gap_eV": 5.47, "least_direct_gap_at": "Γ", "band_gap_with_spin_orbit_eV": 5.45}, "structure": {"cell": {"a": 10.443, "b": 6.607, "c": 7.419, "beta": 104.62}, "sites": [["Rb", "2a", 0, 0, 0], ["Rb", "2b", 0, 0.9984, 0.5], ["Rb", "4c", 0.1773, 0.4818, 0.7086], ["As", "4c", 0.1293, 0.4981, 0.1993], ["O", "2a", 0, 0.4252, 0], ["O", "4c", 0.0747, 0.7028, 0.2897], ["O", "4c", 0.133, 0.2916, 0.3317], ["O", "4c", 0.2332, 0.041, 0.8699]], "relaxed_in": "r²SCAN", "starting_structure": "a guess, made by putting other elements into another crystal's structure, and relaxing or resizing it with learned potentials"}, "ground_state": {"method": "r²SCAN", "program": "dft", "energy_above_hull_meV_per_atom": 0, "band_gap_eV": 4.31, "magnetic_order": "none"}, "notes_on_the_results": {"notes": ["Spin–orbit coupling doesn't change the gap in r²SCAN on this structure, and so is taken not to change HSE06's.", "The remaining notes are on the crystal's structure and ground state.", "The crystal's relaxation began in space group P1 with 13 atoms in the primitive cell, and ended within 0.03 Å of the higher symmetry of space group C2."]}, "run_times": {"this_property": ["HSE06 single point with band energies (13 atoms, 3×3×3 k-mesh, bands at 8 k-points): 39 s on 16 vCPUs (Intel Xeon).", "r²SCAN+SOC single point with band energies (13 atoms, 48 k-points, with a search for the band edges over many further k-points): 64 s on 16 vCPUs (Intel Xeon).", "Together these used 27 vCPU-minutes.", "Of these, the runs added for a study of the band edges with spin–orbit coupling (methods run: r²SCAN+SOC) used 17 vCPU-minutes.", "A calculation may also rest on runs that weren't added for it."]}}